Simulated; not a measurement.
{"property": "nucleation of a metal on a surface: a small cluster, flat against heaped", "metal": "Au", "atoms": 3, "substrate": "Ru(0001), with a quarter layer of O in hcp hollows (2×2)", "series": ["Au clusters on Ru(0001), with a quarter layer of O in hcp hollows (2×2), by the number of atoms", "Clusters of 3 atoms on Ru(0001), with a quarter layer of O in hcp hollows (2×2), by the metal", "Clusters of 3 Au atoms, by the substrate"], "slab": "The slab was cut from the bulk crystal, with 4 atomic layers. The lowest 2 are held at the bulk's places. Its cell has 68 atoms.", "method": "Plane-wave PAW DFT, with a dipole correction, a 3×3 k-mesh and 0.15 eV of Gaussian smearing, from which the energies are extrapolated to none. r²SCAN+rVV10 (cutoff 570 eV) chose the structures. RPBE (510 eV) and PBEsol (510 eV) relaxed those again wherever they give a value, with no wider search. All are on r²SCAN+rVV10's lattice. In the DFT code each final energy had a search for lower electronic states with collinear spins, which doesn't try every magnetic order. There is no spin–orbit, zero-point or thermal term, and no vibrations were calculated. The free atom is in each method's lowest state, which needn't be the real atom's.", "search": "The learned potentials PET-MAD-S v1.6.0 and PET-OMat-S v1.0.0 (with D3) and a third one relaxed 370 random, grown and altered starts, and any that split or came within 4.3 Å of its periodic image was dropped. r²SCAN+rVV10 at 450 eV on a 2×2 k-mesh shifted off Γ began to relax 15 of their low structures, and went on with 6, of which 4 had the full settings. A potential also chose some of the relaxations' steps, but every structure here ends on DFT's own forces (at most 0.06 eV/Å, or 0.08 in the other relaxed methods).", "definitions": "A cluster is heaped if an atom sits on top of others, or stands over 1.2 Å above one and clearly further from the slab, so an upright one counts. Any other is called flat, and can be tilted, puckered or even three-dimensional. Either may be a saddle. One under which a bond of the slab has parted counts apart, as reacted. Reactions, alloying and defects weren't searched for. But for their difference, the energies are of the lower of flat and heaped, and a positive binding is a gain.", "known_errors": "This method missed our own marks against measurements. In r²SCAN+rVV10, dimers' binding on metals had a median error of 47% (0.09 eV; always guessing the measured median gives 34%), too strong in 6 of 14, with the right sign in 10 of 11 changes over 0.1 eV. Lone atoms' binding, nearly all on metals, had a median error of 26% (0.53 eV; always guessing the measured median gives 15%), too strong in 21 of 26, with the right sign in 48 of 62 changes over 0.1 eV. Whether the flat cluster of six is the lower gave the observed wetting in 50 of 59 pairs, and wrongly said 'wets' in 9 and 'does not wet' in 0, while guessing that metals alone are wetted gets 50. No nitride, silica or passivated face was among these. A search of twice the effort from another seed, on 25 random pairs of this sort, ended over 0.1 eV lower for 8 of 129 structures and as much higher for 1 (by at most 1.2 eV, or 11% of that one's binding against free atoms). It found 6 forms that the first hadn't, and missed 3. With a denser mesh (and a metal one layer thicker) or a wider sheet, the binding per atom of 12 clusters of four against free atoms moved by at most 0.09 eV (2%). Heaped less flat moved by at most 0.11 eV (10% of its mean size), but for one case whose new search missed the lowest heap, by 2.0 eV.", "doubts": ["Some of these results are doubtful; see the notes after them."], "energies_eV": {"heaped less flat, for the whole cluster (positive if flat is lower)": {"r²SCAN+rVV10": 0.55, "RPBE": 0.14, "PBEsol": 0.5}, "binding per atom, against lone adatoms": {"r²SCAN+rVV10": 0.15, "RPBE": 0.07, "PBEsol": 0.15}, "binding of the last atom, against a lone adatom": {"r²SCAN+rVV10": 0.31, "RPBE": 0.23, "PBEsol": 0.27}, "energy per atom over the bulk metal": {"r²SCAN+rVV10": 0.45, "RPBE": 0.25, "PBEsol": 0.45}, "binding per atom, against free atoms": {"r²SCAN+rVV10": 3.37, "RPBE": 2.21, "PBEsol": 3.28}}, "agreement_on_the_sign": {"heaped less flat, for the whole cluster (positive if flat is lower)": "all 3 methods agree", "binding per atom, against lone adatoms": "all 3 methods agree"}, "structures_in_r²SCAN+rVV10": {"surface_cell_ang": [[10.79, 0.0], [-5.39, 9.34]], "flat": {"shape": "planar", "raised_atoms": 0, "distances_between_neighbours_ang": [2.71, 2.71], "each_atom's_nearest_in_the_slab_ang": ["Ru 2.65, Ru 2.66, Ru 2.78", "Ru 2.61", "Ru 2.65, Ru 2.66, Ru 2.78"], "heights_over_the_clean_slab's_highest_atom_but_H_ang": [1.11, 1.36, 1.11], "largest_move_of_a_slab_atom_but_H_ang": 0.11, "bader_charge_e": -0.43, "atoms'_Hirshfeld_moments_muB": [0.0, 0.0, 0.0], "moment_of_the_cell_muB": 0.0, "work_function_eV": 4.75, "binding_within_the_cluster_lifted_off_and_frozen_eV": 3.66, "binding_of_that_frozen_cluster_to_the_slab_eV": 6.44, "distance_to_its_periodic_image_ang": 5.7, "atoms_from_its_middle_ang": ["Au -0.98 -2.35 -0.08", "Au -0.56 0.32 0.17", "Au 1.54 2.02 -0.08"], "nearest_slab_atoms_ang": ["Ru -0.96 0.55 -2.41", "Ru -2.28 -1.81 -2.33", "Ru 0.43 2.88 -2.33", "Ru 0.33 -1.82 -2.34", "Ru 1.75 0.62 -2.34", "Ru 3.02 2.85 -2.29", "Ru -0.96 -4.04 -2.29", "O 1.82 -1.05 -1.23", "O -3.72 -0.98 -1.19", "O -1.02 3.71 -1.19"]}, "heaped": {"shape": "planar", "raised_atoms": 1, "distances_between_neighbours_ang": [2.6, 2.61], "each_atom's_nearest_in_the_slab_ang": ["Ru 2.64, Ru 2.73, Ru 2.74, O 2.94", "Ru 2.64, Ru 2.67, Ru 2.75", "O 3.89"], "heights_over_the_clean_slab's_highest_atom_but_H_ang": [1.06, 1.1, 2.91], "largest_move_of_a_slab_atom_but_H_ang": 0.1, "bader_charge_e": -0.36, "atoms'_Hirshfeld_moments_muB": [0.0, 0.0, 0.0], "moment_of_the_cell_muB": 0.0, "work_function_eV": 5.02, "binding_within_the_cluster_lifted_off_and_frozen_eV": 3.79, "binding_of_that_frozen_cluster_to_the_slab_eV": 5.76, "distance_to_its_periodic_image_ang": 7.3, "atoms_from_its_middle_ang": ["Au 1.80 -0.29 -0.63", "Au -1.77 0.50 -0.59", "Au -0.03 -0.21 1.22"], "nearest_slab_atoms_ang": ["Ru 0.72 -0.99 -2.93", "Ru -0.68 1.33 -2.85", "Ru -1.98 -0.93 -2.84", "Ru 2.15 1.32 -2.80", "Ru 3.41 -0.91 -2.76", "Ru -3.24 1.30 -2.78", "O 0.73 2.23 -1.71", "O 3.45 -2.62 -1.68", "O -1.96 -2.59 -1.70"]}}, "lone_adatom": {"binding_against_the_free_atom_eV": {"r²SCAN+rVV10": 3.22, "RPBE": 2.14, "PBEsol": 3.14}, "in_r²SCAN+rVV10": {"each_atom's_nearest_in_the_slab_ang": ["Ru 2.68, Ru 2.68, Ru 2.68"], "heights_over_the_clean_slab's_highest_atom_but_H_ang": [1.09], "largest_move_of_a_slab_atom_but_H_ang": 0.06, "bader_charge_e": -0.16, "atoms'_Hirshfeld_moments_muB": [0.0], "moment_of_the_cell_muB": 0.0, "work_function_eV": 4.91}}, "free_atom's_unpaired_electrons": {"r²SCAN+rVV10": 1.0, "RPBE": 1.0, "PBEsol": 1.0}, "bulk_metal_cohesive_energy_eV": {"r²SCAN+rVV10": 3.82, "RPBE": 2.46, "PBEsol": 3.73}, "clean_slab_in_r²SCAN+rVV10": {"work_function_eV": 5.3}, "other_runs": "Those of the lone adatom, the clean slab and the other references are in this pair's record of two atoms, and each smaller cluster's in its own.", "notes_on_the_results": {"doubts": ["The clean slab is magnetic in r²SCAN+rVV10, which may be an artefact, and the energies there include whatever of that magnetism the metal quenches."]}, "run_times": ["relaxations with a learned potential, and not DFT, 4 runs (71 atoms): 1 to 10 s each on one shared H100.", "search for a cluster's structures on the learned potential PET-MAD-S v1.6.0 (71 atoms): 304 s on 8 vCPUs (Intel Xeon).", "search for a cluster's structures on the learned potential PET-OMat-S v1.0.0 (71 atoms): 254 s on 8 vCPUs (AMD EPYC).", "r²SCAN+rVV10 points of a first look at a cluster, in the DFT code, 8 runs (71 atoms): 57 to 68 s each on 8 vCPUs (AMD EPYC).", "r²SCAN+rVV10 points of a first look at a cluster (first steps chosen on PET-OMat-S v1.0.0, corrected to them), in the DFT code, 3 runs (71 atoms): 63 to 73 s each on 8 vCPUs (AMD EPYC).", "r²SCAN+rVV10 points of a first look at a cluster (first steps chosen on PET-MAD-S v1.6.0, corrected to them), in the DFT code, 4 runs (71 atoms): 63 to 85 s each on 8 vCPUs (AMD EPYC).", "r²SCAN+rVV10 points that relax a cluster, with the search for lower states (first steps chosen on PET-OMat-S v1.0.0, corrected to them), in the DFT code (71 atoms): 1,762 s on 16 vCPUs (AMD EPYC).", "r²SCAN+rVV10 points that relax a cluster, with the search for lower states, in the DFT code, 3 runs (71 atoms): 2,161 to 2,484 s each on 16 vCPUs (AMD EPYC).", "RPBE points that relax a cluster, with the search for lower states (first steps chosen on PET-OMat-S v1.0.0, corrected to them), in the DFT code (71 atoms): 1,029 s on 16 vCPUs (Intel Xeon).", "PBEsol points that relax a cluster, with the search for lower states (first steps chosen on PET-OMat-S v1.0.0, corrected to them), in the DFT code (71 atoms): 482 s on 16 vCPUs (Intel Xeon).", "r²SCAN+rVV10 single points of a cluster lifted off its slab, with the search for lower states, in the DFT code, 2 runs (3 atoms): 48 to 56 s each on 8 vCPUs (AMD EPYC).", "RPBE points that relax a cluster, with the search for lower states, in the DFT code (71 atoms): 600 s on 16 vCPUs (Intel Xeon).", "PBEsol points that relax a cluster, with the search for lower states, in the DFT code (71 atoms): 880 s on 16 vCPUs (Intel Xeon)."]}